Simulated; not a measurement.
{"formula": "Ir2(SO4)3", "space_group": "R-3", "property": "effective masses", "method": {"name": "r²SCAN without spin–orbit coupling or phonons, as the bare bands' conductivity masses, averaged over each edge's carriers at 300 K", "program": "The DFT code and BoltzTraP2 26.3.1"}, "notes": ["A carrier's mass is the harmonic mean over directions.", "The distance to the next band is the least at one k-point, among the states within 0.1 eV of the edge.", "Spin–orbit coupling on its heavy atoms can change the masses markedly.", "Coordinates of k are in the reciprocal axes of the conventional cell.", "The remaining notes are on the crystal's structure and ground state.", "In our tests on compounds of Rh, Ir, Pd, Pt or Au with oxygen or a halogen, the gap in r²SCAN was typically 30 to 50% narrower than HSE06's, which may itself be too wide.", "With spin–orbit coupling a gap in r²SCAN is usually too narrow, so it needn't be nearer the real one than the gap without."], "caution": "Some of these results are doubtful; see the notes after them.", "values": {"electron_mass_mₑ": 4.4, "electron_masses_by_direction_mₑ": {"in the ab plane": 4.3, "along c": 4.5}, "electron_density_of_states_mass_mₑ": 10, "effective_density_of_conduction_states_at_300_K_per_cm3": 8.1e+20, "conduction_bottom_at": "Γ", "distance_to_the_next_conduction_band_eV": 0.0, "hole_mass_mₑ": 16, "hole_masses_by_direction_mₑ": {"in the ab plane": 17, "along c": 14}, "hole_density_of_states_mass_mₑ": 20, "effective_density_of_valence_states_at_300_K_per_cm3": 2.2e+21, "valence_top_at": "near k = (0.06, 0.47, 0.47)", "distance_to_the_next_valence_band_eV": 0.0}, "structure": {"cell": {"a": 8.169, "c": 22.211}, "sites": [["Ir", "6c", 0, 0, 0.1433], ["Ir", "6c", 0, 0, 0.3466], ["S", "18f", 0.0029, 0.2944, 0.7493], ["O", "18f", 0.0011, 0.2145, 0.8086], ["O", "18f", 0.0539, 0.2174, 0.0869], ["O", "18f", 0.097, 0.5281, 0.0671], ["O", "18f", 0.0939, 0.525, 0.3693]], "relaxed_in": "r²SCAN", "starting_structure": "a guess, made by putting other elements into another crystal's structure, and relaxing or resizing it with learned potentials"}, "ground_state": {"method": "r²SCAN", "program": "dft", "energy_above_hull_meV_per_atom": 0, "magnetic_order": "none"}, "notes_on_the_results": {"notes": ["Two bands meet at the conduction bottom."], "on_the_method": {"known_error": "We have no test on bands as narrow as its electrons' and holes', whose masses depend strongly on the functional, and whose real carriers often hop as small polarons."}}, "run_times": {"this_property": ["r²SCAN single point with band energies, 5 runs (34 atoms, 25 k-points): from 10 s (bands at 23 k-points) to 70 s (bands at 320 k-points) on 16 vCPUs (AMD EPYC), summing to 4.0 min.", "r²SCAN single point with band energies (34 atoms, 25 k-points, bands at 2 k-points): 18 s on 4 vCPUs (AMD EPYC).", "BoltzTraP2, band interpolation and Boltzmann transport (34 atoms, 13 bands, 439 irreducible k-points): 5 s on 4 vCPUs (Intel Xeon).", "Together these used 65 vCPU-minutes."]}}